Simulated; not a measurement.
{"material": "F-43m BN(110) on P-4m2 CdZnTe₂(100) [zincblende (110)]", "family": "junctions of semiconductors and insulators", "design": {"substrate": "CdZnTe2", "film": "BN F-43m", "fit": 1}, "method": "One abrupt interface between two stoichiometric slabs in vacuum, at 0 K, with the film strained to the substrate. Indices are on the axes of each space group's standard setting. Each crystal was relaxed beforehand in r²SCAN+rVV10 in VASP. The learned potential PET-MAD ranked its faces and endings, and with D3 chose the arrangement, and but for magnetic metals and some other magnets set the film's thinning and inner displacements and each slab's far face, which DFT holds as they are. r²SCAN+rVV10 in our DFT code (PAW, 480 eV, dipole correction) relaxed up to 6 Å on each side of the interface, and the same atoms of each slab alone, for up to three pairs of endings. The values are those of the pair with the highest work of separation less the cost of its two cuts, which is the potential's less what the bare slabs gain in DFT. Band edges are those of the unstrained bulk crystals in HSE06, plus any spin–orbit shift from r²SCAN in VASP, lined up by the atoms' potentials in each slab's middle, and followed to the interface along any field there.", "check_against_measurements": {"summary": "The valence offsets were compared with published measurements on 103 pairs, whatever face was measured, and the conduction offsets on 40, many of them derived from measured gaps. They were 0.91 and 0.93 eV off (root mean square). Half of the valence offsets were within 0.38 eV, but 19 missed by over 1 eV, and the worst by 3.9 eV. Sorted afterwards, those with a face that is said to be made neutral by a partly filled plane, or with a warning of a field, did no better than predicting no change, and those with a gap of over 6 eV were about 1.2 eV off. The work and the dipole are unchecked. About a fifth of the library was added after this comparison: most of its magnets, ordered alloys and semimetals, every crystal of over 24 atoms, and those with Pr, Nd or a noble gas.", "properties": {"valence offset": {"bar": "missed, with a mean error in a change of 0.92 eV, against a bar of 0.35 and 1.76 for predicting no change", "least_change_taken_as_resolved": "0.95 eV"}, "conduction offset": {"bar": "missed, with a mean error in a change of 0.70 eV, against a bar of 0.35 and 1.42 for predicting no change", "least_change_taken_as_resolved": "0.95 eV"}}}, "known_limit": "Our DFT code often warns that a k-mesh, which is shifted off Γ, lacks the crystal's symmetry. For 107 bulk crystals with that warning, the HSE06 gaps were within 0.1 eV of VASP's. Its effect on the slabs is untested.", "warnings": ["Under this face, CdZnTe₂'s ordered cell has planes with unlike shares of Cd and Zn, where a random alloy's are alike. So its bare levels and the values belong to this ordering and ending, and needn't be the alloy's.", "CdZnTe₂ is a small ordered cell, which stands for a crystal whose mixed atoms are usually disordered. Its gap and band edges may differ from a random one's by a few tenths of an eV.", "Nothing tests how far the two crystals would react in time, or whether this interface could be grown. Other faces, endings or oxygen contents can give very different values."], "substrate": {"formula": "CdZnTe2", "space_group": "P-4m2", "lattice_lengths_A": [4.431, 4.431, 6.381], "face": "(100)", "cells_in_the_ending": 1, "outer_planes_before_relaxing": "CdTe, ZnTe at 2.2 Å", "on_the_relaxed_bare_face": "each element's outermost atom lies at a depth of 0.0 Å for Te, 0.7 Å for Cd and 2.3 Å for Zn", "hse06_gap_eV": 1.53, "r2scan_rvv10_gap_without_spin_orbit_coupling_eV": 1.36, "spin_orbit_coupling_included": true, "bare_ionisation_energy_eV": 5.32, "bare_electron_affinity_eV": 3.79}, "film": {"formula": "BN", "space_group": "F-43m", "lattice_lengths_A": [3.611, 3.611, 3.611], "face": "(110)", "cells_in_the_ending": 1, "outer_planes_before_relaxing": "BN, BN at 1.3 Å, BN at 2.6 Å", "on_the_relaxed_bare_face": "each element's outermost atom lies at a depth of 0.0 Å for N and 0.2 Å for B", "note": "The lattice lengths are the unstrained crystal's, and the bare levels the strained film's.", "hse06_gap_eV": 5.79, "r2scan_rvv10_gap_without_spin_orbit_coupling_eV": 4.96, "spin_orbit_coupling_included": false, "bare_ionisation_energy_eV": 8.01, "bare_electron_affinity_eV": 2.22}, "fit": "3 cells of BN(110) on 1 of CdZnTe₂(100), with [1-1-2] along [010], in 28.3 Å² and 86 atoms; the film is strained by +2.0% and +0.2% in the plane and +0.0% along its normal", "values": {"valence_offset_eV": -2.3, "conduction_offset_eV": 1.97, "work_of_separation_J_per_m2": 0.28, "shortest_distance_across_A": 2.65, "interface_dipole_eV": 0.4, "alignment": "straddling (type I), with the lower conduction edge in CdZnTe₂ and the higher valence edge in CdZnTe₂"}, "standard_errors": {"work_of_separation_J_per_m2": 0.01, "valence_offset_eV": 0.05, "conduction_offset_eV": 0.05, "interface_dipole_eV": 0.01, "shortest_distance_across_A": 0.21}, "definitions": {"valence_offset_eV": "The film's valence edge less the substrate's.", "conduction_offset_eV": "The film's conduction edge less the substrate's.", "work_of_separation_J_per_m2": "The energy to part the interface into two relaxed slabs, with the film still strained.", "shortest_distance_across_A": "The shortest distance between an atom of the substrate and one of the film.", "interface_dipole_eV": "How far joining raises the film's levels against the substrate's, from where a common vacuum level puts them.", "standard_errors": "Rough allowances for tied endings, a field in a slab, charge in r²SCAN's bands or a semimetal's gap on the k-mesh. They aren't statistical, and leave out the method's own error."}, "search": ["the learned potential PET-MAD, with D3's dispersion, relaxed 32 placings of 2 pairs of endings, and has a work of separation of 0.30 J/m² for this one", "CdZnTe₂ ends, before relaxing and in one cell of its face, in CdTe, ZnTe at 2.2 Å", "BN ends, before relaxing and in one cell of its face, in BN, BN at 1.3 Å, BN at 2.6 Å", "CdZnTe₂'s indices are on its ordered cell's axes, and its (100) is the (110) face of its parent zincblende"], "other_endings": ["in the same DFT with CdZnTe₂ ending in ZnTe, CdTe at 2.2 Å, which ranks 0.02 J/m² behind: valence offset −2.21 eV, conduction offset +2.06 eV, dipole +0.38 eV and work of separation 0.26 J/m², with a bare ionisation energy of 5.42 eV for CdZnTe₂ and B–Te nearest across (its joined cell's furthest atom, of Zn, moved 0.71 Å)", "another pair of endings ties with the first, in this ranking or in the potential's alone, so its values could have come first"], "bonding": "shortest distance across 2.65 Å (B–Te, the film's atom first); contacts within 1.17 times their covalent radii and 0.7 Å of both atoms' shortest: none", "structure": {"cell_A": [[4.431, 0.0, 0.0], [0.0, 6.381, 0.0], [0.0, 0.0, 50.4]], "symbols": "Zn Te Cd Te Zn Te Cd Te Zn Te Cd Te Zn Te Cd Te Zn Te Cd Te B N B N B N B N B N B N B N B N B N B N B N B N B N B N B N B N B N B N B N B N B N B N B N B N B N B N B N B N B N B N B N B N B N", "substrate_atoms": 20, "positions_from_the_learned_potential_A": [[2.21, 2.78, 8.45], [4.43, 1.64, 7.66], [0.0, 0.09, 10.0], [2.21, 4.72, 10.17], [2.22, 3.19, 12.33], [0.0, 1.73, 12.33], [0.0, 0.0, 14.54], [2.22, 4.65, 14.54], [2.22, 3.19, 16.76], [0.0, 1.73, 16.76], [0.0, 0.0, 18.97], [2.22, 4.65, 18.97], [2.22, 3.19, 21.19], [0.0, 1.73, 21.19], [0.01, 0.01, 23.42], [2.22, 4.67, 23.37], [2.19, 3.2, 25.57], [4.41, 1.76, 25.62], [0.07, 6.3, 27.7], [2.23, 4.62, 27.74], [2.52, 0.58, 42.53], [2.73, 2.02, 42.74], [1.94, 2.59, 41.53], [0.48, 2.05, 41.52], [4.15, 2.6, 40.19], [2.68, 2.06, 40.2], [1.94, 2.59, 38.94], [0.46, 2.06, 38.94], [2.68, 0.47, 37.66], [2.68, 2.06, 37.66], [1.94, 2.59, 36.39], [0.46, 2.06, 36.39], [4.16, 2.59, 35.11], [2.68, 2.06, 35.11], [1.94, 2.59, 33.83], [0.46, 2.06, 33.83], [4.15, 2.6, 32.59], [2.68, 2.06, 32.57], [1.94, 2.6, 31.26], [0.49, 2.04, 31.27], [4.01, 2.7, 30.26], [2.74, 2.01, 30.03], [4.0, 2.7, 42.53], [4.2, 4.14, 42.74], [3.41, 4.72, 41.53], [1.96, 4.17, 41.52], [1.2, 4.72, 40.19], [4.15, 4.19, 40.2], [3.42, 4.72, 38.94], [1.94, 4.19, 38.94], [4.16, 2.59, 37.66], [4.16, 4.19, 37.66], [3.42, 4.72, 36.39], [1.94, 4.19, 36.39], [1.2, 4.72, 35.11], [4.16, 4.19, 35.11], [3.42, 4.72, 33.83], [1.94, 4.19, 33.83], [1.21, 4.72, 32.57], [4.16, 4.19, 32.57], [3.43, 4.71, 31.25], [1.97, 4.18, 31.26], [1.12, 4.78, 30.12], [4.23, 4.13, 30.07], [1.04, 4.83, 42.53], [1.25, 6.27, 42.74], [0.46, 0.47, 41.53], [3.44, 6.3, 41.52], [2.68, 0.47, 40.19], [1.2, 6.31, 40.2], [0.46, 0.47, 38.94], [3.42, 6.31, 38.94], [1.2, 4.72, 37.66], [1.2, 6.31, 37.66], [0.46, 0.47, 36.39], [3.42, 6.31, 36.39], [2.68, 0.47, 35.11], [1.2, 6.31, 35.11], [0.46, 0.47, 33.83], [3.42, 6.31, 33.83], [2.67, 0.47, 32.59], [1.2, 6.31, 32.56], [0.45, 0.47, 31.27], [3.43, 6.3, 31.25], [2.52, 0.59, 30.25], [1.21, 6.3, 30.04]], "relaxed_positions_A": [[2.21, 2.78, 8.45], [4.43, 1.64, 7.66], [0.0, 0.09, 10.0], [2.21, 4.72, 10.17], [2.22, 3.19, 12.33], [0.0, 1.73, 12.33], [0.0, 0.0, 14.54], [2.22, 4.65, 14.54], [2.22, 3.19, 16.76], [0.0, 1.73, 16.76], [0.0, 0.0, 18.97], [2.22, 4.65, 18.97], [2.22, 3.19, 21.19], [0.0, 1.73, 21.19], [-0.0, 0.02, 23.43], [2.21, 4.68, 23.37], [2.17, 3.19, 25.54], [4.39, 1.76, 25.64], [0.03, 6.26, 27.68], [2.2, 4.59, 27.72], [2.54, 0.58, 42.56], [2.75, 2.02, 42.77], [1.96, 2.6, 41.56], [0.5, 2.05, 41.55], [4.17, 2.6, 40.22], [2.7, 2.07, 40.24], [1.96, 2.6, 38.97], [0.48, 2.07, 38.97], [2.7, 0.47, 37.7], [2.7, 2.07, 37.7], [1.96, 2.6, 36.42], [0.48, 2.07, 36.42], [4.17, 2.6, 35.14], [2.7, 2.07, 35.14], [1.96, 2.6, 33.87], [0.48, 2.07, 33.87], [4.17, 2.61, 32.62], [2.69, 2.07, 32.6], [1.95, 2.61, 31.28], [0.5, 2.05, 31.3], [4.03, 2.71, 30.29], [2.75, 2.02, 30.07], [4.02, 2.71, 42.56], [4.22, 4.15, 42.77], [3.43, 4.73, 41.56], [1.98, 4.18, 41.55], [1.22, 4.73, 40.22], [4.17, 4.19, 40.24], [3.44, 4.72, 38.97], [1.96, 4.19, 38.97], [4.17, 2.6, 37.7], [4.17, 4.19, 37.7], [3.44, 4.72, 36.42], [1.96, 4.19, 36.42], [1.22, 4.72, 35.14], [4.17, 4.19, 35.14], [3.44, 4.72, 33.87], [1.96, 4.19, 33.87], [1.22, 4.72, 32.59], [4.17, 4.2, 32.61], [3.44, 4.72, 31.27], [1.98, 4.18, 31.29], [1.13, 4.78, 30.15], [4.23, 4.14, 30.09], [1.06, 4.84, 42.56], [1.27, 6.28, 42.77], [0.48, 0.47, 41.56], [3.45, 6.3, 41.55], [2.69, 0.47, 40.22], [1.22, 6.32, 40.24], [0.48, 0.47, 38.97], [3.44, 6.32, 38.97], [1.22, 4.72, 37.7], [1.22, 6.32, 37.7], [0.48, 0.47, 36.42], [3.44, 6.32, 36.42], [2.7, 0.47, 35.14], [1.22, 6.32, 35.14], [0.48, 0.47, 33.87], [3.44, 6.32, 33.87], [2.68, 0.47, 32.61], [1.21, 6.32, 32.6], [0.47, 0.48, 31.29], [3.44, 6.3, 31.29], [2.54, 0.59, 30.27], [1.23, 6.31, 30.06]], "largest_force_eV_per_A": 0.163}, "run_times": ["structure search with the learned potential PET-MAD and D3 (86 atoms): 291 s on 16 vCPUs (AMD EPYC).", "r²SCAN+rVV10 potentials and edges of a bulk crystal in our DFT code, 2 runs (2 to 4 atoms): 5 s each on 16 vCPUs (AMD EPYC).", "HSE06 band edges of a bulk crystal in our DFT code, 2 runs (2 to 4 atoms): 6 to 8 s each on 16 vCPUs (AMD EPYC).", "r²SCAN+rVV10 relaxation of a slab in our DFT code, 5 runs (20 to 86 atoms): 28 to 305 s each on 16 vCPUs (AMD EPYC).", "r²SCAN+rVV10 single point of a slab in our DFT code, 5 runs (20 to 86 atoms): 22 to 77 s each on 16 vCPUs (AMD EPYC)."]}